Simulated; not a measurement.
{"material": "amorphous Si₄₇Al₃₀La₂₃ oxide", "family": "silicate, aluminate and oxynitride glasses", "design": {"Al": 30, "Mg": 0, "Sr": 0, "La": 23, "Y": 0, "Sc": 0, "Ta": 0, "Ti": 0, "nitrogen": 0}, "nominal_atomic_percent": {"Si": 17.18, "Al": 10.97, "La": 8.41, "O": 63.44}, "method": "One small cell of this glass, which a learned potential quenched from the melt. r²SCAN in the DFT code relaxed the atoms without spin, in a cell whose volume the potential had set, and HSE06 was run on the result. A gap lies between a cell's highest filled and lowest empty levels at Γ, so tail and defect states count. The formation energy is from the elements' crystals and O₂ and N₂ molecules, with no correction. The quench is many orders of magnitude faster than any real melt's, and the glass has no hydrogen or pores, so a deposited film may be denser or lighter. This composition may crystallise or unmix when it is really melted.", "check_against_measurements": "None of these values has been checked against measurements.", "atoms_in_the_cell": {"Al": 9, "La": 7, "O": 52, "Si": 14}, "shows_crystalline_order": false, "formation_energy_ev_per_atom": -3.192, "r2scan_gap_ev": 4.676, "hse06_gap_ev": 5.816, "relaxation": {"converged": true, "steps": 8, "energy_change_ev": -0.088, "largest_force_left_ev_per_angstrom": 0.019}, "structure_from_the_learned_potential": {"cubic_cell_side_angstrom": 10.55, "positions_angstrom": {"Al": [[4.795, 1.667, 2.788], [6.39, 5.616, 0.914], [0.815, 8.527, 10.424], [6.384, 7.776, 5.463], [8.183, 1.588, 7.152], [0.697, 7.892, 2.901], [8.918, 7.852, 4.479], [7.646, 8.022, 2.096], [7.624, 9.212, 7.529]], "La": [[9.851, 0.213, 1.671], [3.904, 8.548, 7.974], [3.578, 7.215, 1.342], [8.495, 5.1, 6.715], [1.309, 5.626, 8.858], [2.701, 2.246, 9.634], [5.407, 4.803, 4.069]], "O": [[2.928, 10.11, 5.119], [4.696, 7.994, 4.822], [5.268, 0.186, 2.114], [6.813, 0.371, 7.95], [8.592, 5.773, 8.828], [3.874, 1.878, 4.281], [9.726, 2.604, 6.695], [9.41, 8.189, 2.713], [7.667, 9.714, 1.33], [1.571, 3.68, 2.645], [0.902, 4.512, 0.233], [5.234, 6.328, 10.132], [5.725, 8.217, 1.566], [6.225, 2.557, 3.326], [8.13, 8.408, 8.99], [8.16, 3.77, 4.36], [0.692, 9.027, 7.352], [7.222, 8.036, 3.848], [3.684, 6.238, 7.947], [1.452, 3.485, 7.86], [1.636, 1.854, 5.741], [2.414, 7.791, 6.013], [0.181, 8.208, 4.766], [6.517, 5.979, 5.628], [0.886, 1.047, 8.044], [5.698, 4.439, 8.287], [3.536, 2.212, 1.635], [4.874, 5.522, 2.028], [0.219, 6.435, 6.825], [7.79, 6.883, 0.621], [5.608, 10.014, 10.125], [3.433, 4.4, 9.693], [4.031, 0.449, 8.387], [2.367, 7.924, 9.861], [9.088, 0.003, 7.483], [9.697, 4.533, 2.264], [8.698, 1.398, 3.195], [5.983, 8.57, 7.059], [7.261, 5.459, 2.608], [9.16, 6.054, 4.438], [7.411, 1.626, 5.579], [6.85, 4.118, 0.114], [0.017, 9.944, 9.741], [1.153, 6.281, 2.24], [2.495, 8.098, 3.384], [1.64, 1.061, 3.279], [5.589, 2.113, 9.577], [8.243, 8.239, 6.1], [10.244, 7.235, 10.118], [0.978, 9.015, 1.531], [7.756, 2.928, 8.273], [1.124, 1.674, 0.834]], "Si": [[6.57, 3.422, 9.258], [2.542, 1.083, 4.672], [8.639, 7.094, 9.744], [8.617, 4.992, 3.347], [4.544, 5.365, 9.002], [6.041, 9.759, 1.135], [7.655, 2.184, 4.104], [0.728, 2.334, 6.995], [0.777, 7.815, 6.244], [1.971, 2.194, 2.116], [3.203, 8.53, 4.744], [5.551, 0.609, 8.942], [10.526, 10.248, 8.161], [0.684, 4.786, 1.789]]}}, "structure_relaxed_by_dft": {"cubic_cell_side_angstrom": 10.55, "positions_angstrom": {"Al": [[4.814, 1.68, 2.787], [6.393, 5.605, 0.913], [0.804, 8.506, 10.421], [6.365, 7.771, 5.455], [8.183, 1.586, 7.149], [0.675, 7.906, 2.899], [8.882, 7.863, 4.465], [7.627, 8.045, 2.084], [7.607, 9.197, 7.535]], "La": [[9.847, 0.223, 1.656], [3.873, 8.535, 7.938], [3.577, 7.209, 1.368], [8.488, 5.131, 6.698], [1.327, 5.63, 8.872], [2.735, 2.262, 9.651], [5.421, 4.774, 4.085]], "O": [[2.959, 10.117, 5.154], [4.66, 7.977, 4.834], [5.26, 0.2, 2.086], [6.795, 0.369, 7.93], [8.555, 5.775, 8.81], [3.936, 1.88, 4.314], [9.749, 2.568, 6.687], [9.391, 8.206, 2.711], [7.665, 9.741, 1.321], [1.554, 3.679, 2.694], [0.972, 4.535, 0.273], [5.242, 6.325, 10.124], [5.724, 8.241, 1.566], [6.259, 2.549, 3.298], [8.133, 8.416, 8.995], [8.178, 3.776, 4.341], [0.661, 8.988, 7.359], [7.195, 8.049, 3.836], [3.704, 6.232, 7.937], [1.472, 3.45, 7.88], [1.687, 1.884, 5.752], [2.374, 7.771, 5.989], [0.143, 8.219, 4.764], [6.489, 5.969, 5.628], [0.902, 1.003, 8.025], [5.706, 4.431, 8.287], [3.545, 2.266, 1.667], [4.865, 5.512, 2.036], [0.199, 6.427, 6.831], [7.782, 6.893, 0.617], [5.616, 10.009, 10.109], [3.453, 4.411, 9.701], [4.021, 0.436, 8.409], [2.35, 7.879, 9.858], [9.084, 10.542, 7.471], [9.699, 4.554, 2.238], [8.721, 1.379, 3.207], [5.963, 8.556, 7.068], [7.253, 5.457, 2.605], [9.149, 6.071, 4.416], [7.404, 1.653, 5.576], [6.85, 4.101, 0.115], [0.02, 9.93, 9.735], [1.158, 6.292, 2.276], [2.468, 8.173, 3.369], [1.7, 1.059, 3.294], [5.594, 2.106, 9.569], [8.208, 8.215, 6.094], [10.236, 7.211, 10.107], [0.95, 9.02, 1.519], [7.769, 2.913, 8.285], [1.136, 1.7, 0.862]], "Si": [[6.58, 3.418, 9.254], [2.587, 1.09, 4.688], [8.633, 7.087, 9.738], [8.621, 5.002, 3.327], [4.56, 5.367, 8.995], [6.044, 9.772, 1.118], [7.678, 2.194, 4.092], [0.747, 2.306, 7.007], [0.739, 7.8, 6.228], [1.982, 2.211, 2.142], [3.181, 8.537, 4.745], [5.545, 0.605, 8.931], [10.517, 10.225, 8.153], [0.702, 4.797, 1.821]]}}, "run_times": ["a learned potential's quench at 7 K/ps in LAMMPS, 4 melts to a run, 4 runs (402 atoms): 2,874 to 3,466 s each on 4 vCPUs (AMD EPYC).", "a learned potential's quench of 6 small cells in LAMMPS (82 atoms): 169 s on 4 vCPUs (AMD EPYC).", "r²SCAN relaxation, 6 runs (82 atoms): 34 to 55 s each on 16 vCPUs (Intel Xeon).", "r²SCAN single point, 6 runs (82 atoms): 8 to 14 s each on 16 vCPUs (Intel Xeon).", "HSE06 single point, 6 runs (82 atoms): 18 to 44 s each on 16 vCPUs (Intel Xeon)."]}